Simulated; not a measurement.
{"series": "incorporation of an adatom, as the face changes (dopant: Ga; its sublattice: cation sites; crystal: AlN; cover: none)", "what_changes": "the face", "about": "These values are gathered from the members' own records, and the series may have further members that aren't given here. A pair of members is compared in the methods that have both. The methods disagree on it if two put it in opposite orders, each by more than any stated margin, and it's otherwise too close to tell if one is within that margin. Signs are counted likewise. A percentage is null where the mean size is within the margin. Agreement between methods doesn't show that they're right.", "quantities": [{"quantity": "the incorporation energy, in eV", "methods_and_checks": ["Plane-wave PAW DFT on slabs in the DFT code, with no zero-point terms. A learned potential proposed the structures, r²SCAN+rVV10 converged them, and any other method is a single point on those. This sort of energy hasn't been checked against measurements. RPBE has no dispersion term, so can put a state that dispersion binds, as it does a large adsorbed molecule, far too high. The methods' agreement is therefore also counted without it."], "members": [{"member": "(10-10)", "r²SCAN+rVV10": 1.51, "HSE06-D3(BJ)": 1.55, "rev-vdW-DF2": 1.53, "RPBE": 1.57, "ωB97M-V": 1.56}, {"member": "(11-20)", "note": "Its own record lists a doubt.", "r²SCAN+rVV10": 1.74, "HSE06-D3(BJ)": 1.72, "rev-vdW-DF2": 1.73, "RPBE": 1.74}], "agreement": {"margin": 0.03, "all methods but RPBE": {"on_each_member's_sign": {"agree": 2, "disagree": 0}, "on_each_pair's_order": {"agree": 1, "disagree": 0}}, "all methods": {"on_each_member's_sign": {"agree": 2, "disagree": 0}, "on_each_pair's_order": {"agree": 1, "disagree": 0}}, "HSE06-D3(BJ) against r²SCAN+rVV10": {"on_each_member's_sign": {"agree": 2, "disagree": 0}, "on_each_pair's_order": {"agree": 1, "disagree": 0}, "mean_difference": 0.01, "mean_absolute_difference_as_percent_of_the_mean_size": 1.8, "mean_absolute_difference_in_changes_between_members_as_percent_of_their_mean_size": 26.1}, "rev-vdW-DF2 against r²SCAN+rVV10": {"on_each_member's_sign": {"agree": 2, "disagree": 0}, "on_each_pair's_order": {"agree": 1, "disagree": 0}, "mean_difference": 0.005, "mean_absolute_difference_as_percent_of_the_mean_size": 0.9, "mean_absolute_difference_in_changes_between_members_as_percent_of_their_mean_size": 13.0}, "RPBE against r²SCAN+rVV10": {"on_each_member's_sign": {"agree": 2, "disagree": 0}, "on_each_pair's_order": {"agree": 1, "disagree": 0}, "mean_difference": 0.03, "mean_absolute_difference_as_percent_of_the_mean_size": 1.8, "mean_absolute_difference_in_changes_between_members_as_percent_of_their_mean_size": 26.1}}}]}